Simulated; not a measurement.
{"subject": "Diffusion of H as an interstitial along the coincidence interface of Al-terminated θ-CuAl2(001) with O-terminated α-quartz SiO2(0001)", "series": ["Interstitials diffusing along the coincidence interface of Al-terminated θ-CuAl2(001) with O-terminated α-quartz SiO2(0001), in which the moving element changes", "Diffusion of H as an interstitial along interfaces of CuAl2 (θ phase), in which the liner or cap changes"], "method": "Plane-wave PAW r²SCAN, at a cutoff of 540 eV, with no spin–orbit coupling, zero-point energy, tunnelling or entropy. The periodic cell has 175 sites and one defect, 8.5 Å from its images. Its size is fixed, as are the atoms at its second interface, 12.2 Å away through the CuAl2 and 10.4 Å on the other side. The perfect crystal's cell has 96 sites, and meshes that are about as dense. A learned potential proposed the defect's forms and the hops between them, some of several atoms at once, from 4.5 Å into the CuAl2, where heights are negative, to 1.0 Å beyond the interface. The guest wasn't tried on the sites of the SiO2 or inside that, where it may lie lower. An optimiser of ours then relaxed on r²SCAN's forces the forms that might be lowest, and the forms and saddles of the lowest routes, aiming at 0.03 eV/Å, on 4 k-points and with a Gaussian smearing of 0.25 eV. Those runs had no spin. Hops in which atoms pass from site to site in a ring round the cell, or that take an antisite about half its width from the rest of the defect, were left out. Each relaxed hop was traced from end to end, in steps that move no atom by more than about 0.7 Å, so a short one may have no points but its ends and its top. No frequencies were calculated. Each energy is a single point on 22 k-points, with a search for lower electronic states, extrapolated from a smearing of 0.15 eV. There the program solves a few k-points and interpolates to the rest, and the search's trials take a coarser mesh. The other methods are such single points on r²SCAN's deciding structures, on 22 k-points, scaled to their own volume of CuAl2: PBEsol (510 eV, lengths × 1.0011) and RPBE (510 eV, lengths × 1.0199). Lengths, charges and moments are r²SCAN's. A route is a chain of hops that carries H on without end, at least partly along the named direction, and its migration barrier is its highest point over that defect's lowest form. Each migration barrier counts from the lowest state in its own cell, so where the interface binds the mover it can have a higher one than the crystal and still carry more.", "known_errors": "In random cases without a gap, a second search, twice as hard and on another potential, changed the easiest direction's value by 0.03 eV on average (2% of the mean value), and by over 0.1 eV in 4 of 32, and the other direction's by 0.02 eV on average (1% of the mean value), and by over 0.1 eV in 3 of 32. In tests, mostly of metals' grain boundaries, a new search in a cell of about twice the area changed the easiest direction's value by 0.15 eV on average (8% of the mean value), and by over 0.1 eV in 7 of 12, and the other direction's by 0.13 eV on average (6% of the mean value), and by over 0.1 eV in 3 of 11. One ordered boundary or interface at 0 K isn't a real one, which is more disordered and has many routes.", "lab_check": "This sort missed its lab check, of activation energies along wires' interfaces. Differences between liners or caps were off by 0.39 eV, or 128% of their measured size. Real liners and caps are often amorphous, and ours are crystals.", "clean_interface": {"method": "r²SCAN", "surface_cells_of_wire_and_partner": [3, 5], "angle_between_their_shortest_lattice_vectors_deg": 15.0, "wire_strain_percent": 0, "partner_principal_strains_percent": [3.5, -0.4], "wire_thickness_A": 12.2, "partner_thickness_A": 10.4, "wire_atoms_in_a_full_layer": 18, "wire_atoms_added_at_the_interface": 0, "wires_outer_layers": [{"atoms": 18, "spacing_from_the_partners_first_layer_A": 1.9}], "pairs_across_the_interface": {"Al-O": {"shortest_A": 1.76, "within_2.24_A": {"pairs_per_nm2": 16.7, "mean_A": 1.89}}, "Al-Si": {"shortest_A": 2.87}, "Cu-O": {"shortest_A": 3.07}, "Cu-Si": {"shortest_A": 4.09}}, "work_of_parting_one_layer_within_the_wire_J_m2": 2.42, "partner": "Every layer of it has distorted, by 0.38 to 1.07 Å.", "found_by": "learned potentials' searches over translations and the number of the wire's formula units, with the lowest forms relaxed in r²SCAN. The orientation and termination were chosen, and the interface was kept sharp."}, "in_the_perfect_crystal": [{"defect": "H as an interstitial", "searched": {"PET-MAD": {"starts": 31, "forms": 3, "paths": 24}, "r²SCAN": {"forms": 1, "paths": 1}}, "forms": [{"form": "A", "H": {"neighbours_A": {"Al": [1.63, 1.63]}, "next_atom_beyond_those_A": 2.8, "Voronoi_volume_A3": 11.4, "Bader_charge_e": -0.94}, "over_the_lowest_form_eV": {"r²SCAN": 0.0}}], "main_hops": [{"hop": 1, "between_forms": ["A", "A"], "atoms_that_move_A": [["H", 2.4]], "H_at_the_top": {"neighbours_A": {"Al": [1.91, 1.91, 1.91, 1.91]}, "next_atom_beyond_those_A": 2.99, "Voronoi_volume_A3": 10.1, "Bader_charge_e": -1.25}, "top_over_its_two_ends_eV": {"r²SCAN": [0.09, 0.09]}, "top_over_the_lowest_form_eV": {"r²SCAN": 0.09}}], "lowest_route_in_any_direction": {"hops_in_a_repeat": 2, "repeat_A": 4.8, "highest_hop": 1, "migration_barrier_eV": {"r²SCAN": 0.09, "PBEsol": 0.01, "RPBE": 0.12}}}], "at_the_interface": [{"defect": "H as an interstitial", "searched": {"PET-MAD": {"starts": 224, "forms": 73, "paths": 411}, "r²SCAN": {"forms": 13, "paths": 13, "further_tops_looked_at": 9}}, "forms": [{"form": "A", "H": {"height_A": -0.06, "neighbours_A": {"Al": [1.71, 1.77]}, "next_atom_beyond_those_A": 2.61, "Voronoi_volume_A3": 14.6}, "over_the_lowest_form_eV": {"r²SCAN": 0.0}}, {"form": "B", "H": {"height_A": 0.13, "neighbours_A": {"Al": [1.7, 1.78]}, "next_atom_beyond_those_A": 2.42, "Voronoi_volume_A3": 16.0}, "over_the_lowest_form_eV": {"r²SCAN": 0.16}}, {"form": "C", "H": {"height_A": 0.05, "neighbours_A": {"Al": [1.7, 1.73]}, "next_atom_beyond_those_A": 2.33, "Voronoi_volume_A3": 11.7}, "over_the_lowest_form_eV": {"r²SCAN": 0.3}}, {"form": "D", "H": {"height_A": -2.72, "neighbours_A": {"Al": [1.66, 1.67]}, "next_atom_beyond_those_A": 2.73, "Voronoi_volume_A3": 12.5}, "over_the_lowest_form_eV": {"r²SCAN": 0.5}}, {"form": "E", "H": {"height_A": -1.36, "neighbours_A": {"Cu": [1.58], "Al": [1.81]}, "next_atom_beyond_those_A": 2.45, "Voronoi_volume_A3": 12.1}, "over_the_lowest_form_eV": {"r²SCAN": 0.65}}, {"form": "F", "H": {"height_A": -1.76, "neighbours_A": {"Cu": [1.61], "Al": [1.94, 2.17]}, "next_atom_beyond_those_A": 2.63, "Voronoi_volume_A3": 11.6}, "over_the_lowest_form_eV": {"r²SCAN": 0.69}}, {"form": "G", "H": {"height_A": -1.97, "neighbours_A": {"Cu": [1.65], "Al": [1.84, 1.89]}, "next_atom_beyond_those_A": 2.61, "Voronoi_volume_A3": 11.1}, "over_the_lowest_form_eV": {"r²SCAN": 0.92}}], "main_hops": [{"hop": 1, "between_forms": ["F", "G"], "atoms_that_move_A": [["H", 1.1]], "H_at_the_top": {"height_A": -1.96, "neighbours_A": {"Al": [1.82, 1.92], "Cu": [1.98, 2.16]}, "next_atom_beyond_those_A": 2.7, "Voronoi_volume_A3": 11.2}, "top_over_its_two_ends_eV": {"r²SCAN": [0.28, 0.05]}, "top_over_the_lowest_form_eV": {"r²SCAN": 0.97}}, {"hop": 2, "between_forms": ["D", "G"], "atoms_that_move_A": [["H", 2.07]], "H_at_the_top": {"height_A": -2.46, "neighbours_A": {"Al": [1.81], "Cu": [1.81]}, "next_atom_beyond_those_A": 2.16, "Voronoi_volume_A3": 11.1}, "top_over_its_two_ends_eV": {"r²SCAN": [0.48, 0.06]}, "top_over_the_lowest_form_eV": {"r²SCAN": 0.98}}, {"hop": 3, "between_forms": ["E", "B"], "atoms_that_move_A": [["H", 3.29]], "H_at_the_top": {"height_A": -0.47, "neighbours_A": {"Al": [1.82, 1.85], "Cu": [1.82]}, "next_atom_beyond_those_A": 2.77, "Voronoi_volume_A3": 12.8}, "top_over_its_two_ends_eV": {"r²SCAN": [0.38, 0.87]}, "top_over_the_lowest_form_eV": {"r²SCAN": 1.03}}, {"hop": 4, "between_forms": ["C", "D"], "atoms_that_move_A": [["H", 3.2]], "H_at_the_top": {"height_A": -1.13, "neighbours_A": {"Al": [1.64, 1.64]}, "next_atom_beyond_those_A": 2.27, "Voronoi_volume_A3": 11.3}, "top_over_its_two_ends_eV": {"r²SCAN": [0.72, 0.53]}, "top_over_the_lowest_form_eV": {"r²SCAN": 1.03}}], "lowest_route_along_[010]": {"hops_in_a_repeat": 8, "repeat_A": {"[010]": 6.0, "[-100]": 6.0}, "highest_hop": 4, "migration_barrier_eV": {"r²SCAN": 1.03, "PBEsol": 0.94, "RPBE": 0.92}}, "lowest_route_along_[-100]": {"hops_in_a_repeat": 8, "repeat_A": {"[010]": 6.0, "[-100]": 6.0}, "highest_hop": 4, "migration_barrier_eV": {"r²SCAN": 1.03, "PBEsol": 0.94, "RPBE": 0.92}}}], "result": {"in the perfect crystal": {"migration_barrier_eV": {"r²SCAN": 0.09, "PBEsol": 0.01, "RPBE": 0.12}}, "along [010]": {"migration_barrier_eV": {"r²SCAN": 1.03, "PBEsol": 0.94, "RPBE": 0.92}}, "along [-100]": {"migration_barrier_eV": {"r²SCAN": 1.03, "PBEsol": 0.94, "RPBE": 0.92}}, "segregation_energy_eV_negative_if_bound": {"r²SCAN": -0.73, "PBEsol": -0.68, "RPBE": -0.62}, "easiest_top_over_the_lowest_state_in_the_perfect_crystal_eV": {"r²SCAN": 0.3, "PBEsol": 0.26, "RPBE": 0.3}, "easiest_direction_less_the_perfect_crystal_eV": {"r²SCAN": 0.94, "PBEsol": 0.93, "RPBE": 0.8}, "agreement": "The methods agree on the sign. In r²SCAN, PBEsol and RPBE the migration barrier is higher along the interface. They span 0.14 eV, or 15% of the largest.", "with_the_segregation_energy_counted": {"about": "That difference plus the segregation energy is the change in the activation energy of the flux that this defect carries, while it's dilute and in equilibrium with the perfect crystal. A strongly bound one soon fills its sites, and then gains less. Another defect may carry more.", "easiest_direction_less_the_perfect_crystal_eV": {"r²SCAN": 0.2, "PBEsol": 0.26, "RPBE": 0.18}, "agreement": "The methods agree on the sign. In r²SCAN, PBEsol and RPBE that flux has a higher activation energy along the interface. They span 0.08 eV, or 31% of the largest."}, "log10_rates": {"about": "The common logarithm of (kT/h) exp(−E/kT), per second, with that migration barrier as E. The prefactor is assumed, and entropies and correlation are left out, so it may be off by a few powers of ten. It's for a defect that is already there.", "at_100_C": {"easiest direction": {"r²SCAN": -1.0, "PBEsol": 0.2, "RPBE": 0.5, "spread": 1.5}, "perfect crystal": {"r²SCAN": 11.7, "PBEsol": 12.8, "RPBE": 11.3, "spread": 1.5}}, "at_400_C": {"easiest direction": {"r²SCAN": 5.4, "PBEsol": 6.1, "RPBE": 6.3, "spread": 0.9}, "perfect crystal": {"r²SCAN": 12.5, "PBEsol": 13.1, "RPBE": 12.2, "spread": 0.9}}}}, "structures": {"of": "H as an interstitial, at the interface, relaxed in r²SCAN", "cell_A": [[6.0007, 6.0007, 0.0], [-12.0015, 6.0007, 0.0], [0.117, 0.6609, 22.6178]], "interface_at_z_A": 11.31, "symbols": "Cu Cu Cu Cu Cu Cu Al Al Al Al Al Al Al Al Al Al Al Al Si Si Si Si Si O O O O O O O O O O Cu Cu Cu Cu Cu Cu Al Al Al Al Al Al Al Al Al Al Al Al Cu Cu Cu Cu Cu Cu Al Al Al Al Al Al Al Al Al Al Al Al Cu Cu Cu Cu Cu Cu Al Al Al Al Al Al Al Al Al Al Al Al Cu Cu Cu Cu Cu Cu Al Al Al Al Al Al Al Al Al Al Al Al O O O O O O O O O O Si Si Si Si Si O O O O O O O O O O Si Si Si Si Si O O O O O O O O O O Si Si Si Si Si O O O O O O O O O O Si Si Si Si Si O O O O O O O O O O H", "lowest_form_A": [[-5.81, 2.96, 0.87], [-3.74, 4.12, 1.24], [-5.97, 8.11, 0.37], [-9.64, 8.01, 22.04], [0.27, 1.27, 0.82], [2.13, 6.31, 22.44], [-5.55, 5.51, 0.09], [-1.92, 8.59, 21.19], [-2.03, 5.48, 22.26], [-4.16, 9.25, 1.24], [-5.25, 11.64, 22.08], [-7.88, 6.96, 1.01], [-7.92, 4.22, 0.27], [0.62, 3.66, 0.05], [-0.19, 6.17, 0.82], [4.25, 6.04, 0.82], [3.24, 3.54, 0.2], [-3.19, 2.9, 22.27], [-8.95, 5.58, 20.03], [0.97, 8.28, 19.82], [-7.19, 10.13, 20.23], [-3.84, 6.82, 20.08], [-0.74, 3.49, 20.2], [-2.27, 10.51, 21.09], [2.0, 7.92, 21.02], [-5.87, 10.19, 21.18], [-2.44, 6.66, 20.94], [0.51, 3.32, 21.2], [-0.46, 8.73, 20.32], [-8.46, 9.69, 21.11], [-5.09, 6.61, 21.02], [-2.03, 3.93, 21.16], [-10.15, 6.34, 20.8], [-4.19, 6.75, 1.76], [-2.0, 7.81, 1.08], [-9.87, 5.68, 1.42], [-7.15, 9.68, 1.97], [1.94, 7.03, 1.81], [-1.14, 3.58, 1.75], [-2.98, 8.55, 3.33], [-5.16, 4.77, 3.11], [-0.2, 7.7, 3.11], [-8.06, 5.73, 3.29], [2.77, 2.84, 3.23], [-5.02, 10.48, 3.41], [-6.11, 7.68, 3.13], [3.82, 5.62, 3.35], [-3.18, 2.83, 3.25], [0.86, 4.78, 2.97], [-0.25, 1.62, 3.16], [-2.22, 5.64, 2.86], [-7.06, 3.72, 4.22], [-4.11, 6.68, 4.37], [-7.12, 9.66, 4.45], [-10.16, 6.68, 4.17], [-1.08, 3.73, 4.24], [1.85, 6.72, 4.27], [-6.12, 5.77, 5.5], [-2.03, 7.58, 5.59], [-3.1, 4.69, 5.48], [-5.09, 8.69, 5.65], [-6.19, 11.74, 5.57], [-8.12, 7.64, 5.52], [-3.17, 10.61, 5.5], [0.95, 2.69, 5.48], [-0.13, 5.73, 5.45], [-2.06, 1.66, 5.48], [2.78, 4.61, 5.65], [-5.04, 2.77, 5.46], [-4.07, 6.71, 6.86], [-1.09, 9.7, 6.57], [-10.11, 6.64, 6.68], [-7.18, 9.66, 6.9], [1.91, 6.72, 6.71], [-1.05, 3.69, 6.64], [-3.12, 8.77, 7.89], [-5.0, 4.67, 7.85], [-0.14, 7.62, 7.76], [-7.89, 5.84, 7.67], [-9.26, 8.71, 8.04], [-5.14, 10.61, 7.89], [-6.0, 7.76, 8.16], [3.91, 5.79, 7.97], [-3.12, 2.8, 7.73], [0.87, 4.78, 7.96], [-0.06, 1.62, 7.96], [-2.08, 5.67, 7.92], [-1.0, 9.63, 8.86], [-3.95, 6.72, 9.54], [-7.23, 9.76, 9.44], [-10.04, 6.43, 9.1], [-1.15, 3.61, 9.01], [1.96, 6.95, 9.18], [-5.98, 5.4, 10.27], [-2.15, 8.09, 10.4], [-2.0, 5.12, 10.69], [-5.6, 8.16, 10.91], [-5.56, 11.11, 10.59], [-7.99, 7.36, 10.08], [-8.58, 4.78, 10.11], [-10.5, 7.79, 11.02], [0.65, 4.1, 10.56], [-2.51, 2.34, 10.54], [3.31, 5.51, 10.68], [0.49, 8.52, 10.32], [-2.5, 9.6, 11.56], [1.94, 5.17, 11.8], [-6.34, 7.69, 12.47], [-2.88, 3.83, 11.72], [-11.51, 6.48, 11.89], [-5.43, 3.97, 11.54], [3.98, 6.99, 11.78], [-4.99, 9.74, 11.74], [-0.5, 5.09, 11.79], [-8.86, 7.61, 11.8], [-4.22, 4.14, 12.63], [-0.79, 0.82, 12.85], [-3.67, 9.57, 12.7], [0.71, 5.44, 12.84], [-7.82, 7.86, 13.03], [-3.64, 10.8, 13.72], [0.47, 6.9, 13.5], [-8.15, 9.34, 13.61], [-4.26, 5.64, 13.19], [-0.56, 2.2, 13.63], [-4.25, 3.1, 13.86], [5.06, 5.61, 13.88], [-3.52, 8.15, 13.43], [0.87, 4.36, 14.02], [-8.08, 6.84, 14.24], [-8.82, 5.57, 14.88], [1.05, 7.88, 14.65], [-7.43, 10.29, 14.69], [-3.84, 6.79, 14.24], [0.01, 3.21, 14.76], [-7.73, 4.54, 15.44], [2.13, 7.04, 15.48], [-6.21, 9.47, 15.37], [-2.49, 6.26, 14.97], [0.93, 2.4, 15.8], [-0.1, 8.49, 15.62], [3.54, 4.78, 15.82], [-4.99, 7.1, 15.33], [-1.24, 3.92, 15.45], [-9.86, 6.06, 16.01], [-0.89, 9.63, 16.47], [2.69, 5.94, 16.54], [-5.68, 8.22, 16.26], [-2.01, 5.19, 16.09], [-10.5, 7.3, 16.84], [-1.96, 8.94, 17.49], [1.47, 5.17, 17.26], [-6.87, 7.47, 17.06], [-3.3, 4.53, 16.78], [-11.71, 6.72, 17.73], [-5.86, 4.57, 17.28], [3.66, 6.78, 17.52], [-4.57, 8.82, 17.28], [-1.02, 6.0, 17.07], [-9.35, 7.98, 17.76], [-4.39, 4.64, 17.95], [4.9, 6.81, 18.55], [-3.36, 9.23, 18.23], [0.19, 5.72, 18.11], [-7.83, 7.8, 18.32], [-3.48, 10.75, 18.73], [0.74, 7.04, 18.8], [-7.15, 9.11, 18.96], [-4.06, 6.06, 18.68], [-1.14, 2.19, 19.37], [-4.26, 3.45, 19.0], [4.7, 5.62, 19.59], [-3.42, 8.39, 19.66], [-0.4, 4.67, 19.16], [-7.86, 6.63, 19.45], [-0.73, 7.64, 11.24]], "top_of_the_easiest_route_A": [[-5.81, 2.96, 0.87], [-3.74, 4.12, 1.24], [-5.97, 8.11, 0.37], [-9.64, 8.01, 22.04], [0.27, 1.27, 0.82], [2.13, 6.31, 22.44], [-5.55, 5.51, 0.09], [-1.92, 8.59, 21.19], [-2.03, 5.48, 22.26], [-4.16, 9.25, 1.24], [-5.25, 11.64, 22.08], [-7.88, 6.96, 1.01], [-7.92, 4.22, 0.27], [0.62, 3.66, 0.05], [-0.19, 6.17, 0.82], [4.25, 6.04, 0.82], [3.24, 3.54, 0.2], [-3.19, 2.9, 22.27], [-8.95, 5.58, 20.03], [0.97, 8.28, 19.82], [-7.19, 10.13, 20.23], [-3.84, 6.82, 20.08], [-0.74, 3.49, 20.2], [-2.27, 10.51, 21.09], [2.0, 7.92, 21.02], [-5.87, 10.19, 21.18], [-2.44, 6.66, 20.94], [0.51, 3.32, 21.2], [-0.46, 8.73, 20.32], [-8.46, 9.69, 21.11], [-5.09, 6.61, 21.02], [-2.03, 3.93, 21.16], [-10.15, 6.34, 20.8], [-4.18, 6.73, 1.76], [-2.0, 7.81, 1.08], [-9.88, 5.68, 1.43], [-7.15, 9.65, 1.95], [1.94, 7.01, 1.8], [-1.16, 3.54, 1.74], [-3.02, 8.51, 3.34], [-5.21, 4.74, 3.09], [-0.21, 7.66, 3.11], [-8.06, 5.69, 3.28], [2.75, 2.79, 3.2], [-5.04, 10.45, 3.39], [-6.11, 7.64, 3.1], [3.8, 5.56, 3.33], [-3.23, 2.8, 3.26], [0.83, 4.72, 2.96], [-0.29, 1.56, 3.16], [-2.22, 5.62, 2.88], [-7.09, 3.66, 4.23], [-4.14, 6.62, 4.36], [-7.13, 9.59, 4.41], [-10.18, 6.64, 4.14], [-1.13, 3.65, 4.23], [1.82, 6.66, 4.25], [-6.13, 5.68, 5.51], [-2.06, 7.52, 5.58], [-3.15, 4.63, 5.48], [-5.1, 8.64, 5.61], [-6.21, 11.69, 5.54], [-8.12, 7.58, 5.5], [-3.18, 10.54, 5.5], [0.91, 2.63, 5.46], [-0.18, 5.66, 5.4], [-2.09, 1.59, 5.48], [2.8, 4.52, 5.59], [-5.05, 2.69, 5.47], [-4.14, 6.62, 6.82], [-1.09, 9.61, 6.6], [-10.14, 6.58, 6.65], [-7.17, 9.62, 6.85], [1.89, 6.59, 6.67], [-1.13, 3.63, 6.63], [-3.08, 8.64, 7.94], [-4.91, 4.48, 7.85], [-0.12, 7.5, 7.76], [-7.93, 5.74, 7.66], [-9.19, 8.57, 7.98], [-5.1, 10.52, 7.87], [-6.08, 7.71, 8.07], [3.94, 5.71, 7.93], [-3.01, 2.46, 7.93], [0.89, 4.54, 7.72], [-0.04, 1.62, 7.98], [-2.13, 5.65, 7.94], [-0.92, 9.52, 8.9], [-4.11, 6.77, 9.37], [-7.2, 9.73, 9.4], [-10.02, 6.35, 9.08], [-1.12, 3.7, 9.03], [1.8, 6.43, 9.13], [-5.92, 5.32, 10.32], [-2.1, 7.95, 10.45], [-1.66, 5.4, 10.91], [-5.56, 8.2, 10.84], [-5.58, 11.16, 10.59], [-7.95, 7.26, 10.08], [-8.53, 4.7, 10.1], [-10.44, 7.86, 10.94], [0.84, 4.22, 10.37], [-2.34, 2.7, 10.72], [3.31, 5.67, 10.83], [0.71, 8.48, 10.28], [-2.49, 9.54, 11.55], [2.42, 5.42, 12.34], [-6.31, 7.69, 12.38], [-2.67, 4.16, 11.94], [-11.46, 6.57, 11.84], [-5.36, 4.01, 11.62], [4.08, 7.25, 11.74], [-4.97, 9.78, 11.71], [-0.08, 5.08, 11.79], [-8.82, 7.63, 11.76], [-4.15, 4.26, 12.68], [-0.71, 0.94, 12.83], [-3.66, 9.61, 12.69], [0.97, 5.5, 12.98], [-7.76, 7.9, 12.99], [-3.61, 10.88, 13.66], [0.48, 6.95, 13.54], [-8.05, 9.37, 13.57], [-4.36, 5.74, 13.27], [-0.41, 2.28, 13.63], [-4.17, 3.16, 13.86], [5.1, 5.7, 13.83], [-3.55, 8.23, 13.49], [0.94, 4.45, 14.2], [-8.03, 6.88, 14.21], [-8.82, 5.64, 14.85], [1.06, 7.97, 14.66], [-7.41, 10.38, 14.64], [-3.87, 6.87, 14.3], [0.03, 3.29, 14.82], [-7.76, 4.61, 15.47], [2.12, 7.14, 15.53], [-6.21, 9.59, 15.4], [-2.53, 6.34, 15.01], [0.85, 2.47, 15.93], [-0.1, 8.59, 15.6], [3.53, 4.86, 15.73], [-5.03, 7.18, 15.36], [-1.3, 3.96, 15.41], [-9.88, 6.16, 15.95], [-0.92, 9.68, 16.47], [2.69, 5.99, 16.52], [-5.72, 8.31, 16.28], [-2.04, 5.22, 16.09], [-10.53, 7.32, 16.87], [-1.98, 8.95, 17.47], [1.47, 5.19, 17.25], [-6.93, 7.53, 17.03], [-3.33, 4.55, 16.78], [-11.71, 6.67, 17.76], [-5.9, 4.61, 17.31], [3.66, 6.77, 17.53], [-4.62, 8.85, 17.33], [-1.03, 6.0, 17.08], [-9.38, 7.99, 17.81], [-4.42, 4.65, 17.95], [4.89, 6.8, 18.56], [-3.37, 9.24, 18.24], [0.2, 5.72, 18.1], [-7.85, 7.81, 18.34], [-3.47, 10.76, 18.73], [0.74, 7.04, 18.81], [-7.15, 9.12, 18.96], [-4.06, 6.06, 18.68], [-1.13, 2.18, 19.37], [-4.27, 3.45, 18.99], [4.69, 5.62, 19.62], [-3.41, 8.39, 19.67], [-0.39, 4.66, 19.16], [-7.86, 6.63, 19.45], [2.19, 9.18, 10.18]]}, "run_times": ["search for forms and paths on the learned potential PET-MAD (176 atoms): 6,281 s on 16 vCPUs (Intel Xeon).", "r²SCAN relaxations of forms, paths and saddles in the DFT code, 12 runs (176 atoms): 9 to 142 s each on one H100.", "force constants on the learned potential PET-MAD, from which DFT's optimiser starts, 8 runs (176 atoms): 72 to 230 s each on 8 vCPUs (AMD EPYC, Intel Xeon).", "search for forms and paths on the learned potential PET-MAD, 11 runs (97 to 176 atoms): 2 to 530 s each on 8 vCPUs (AMD EPYC, Intel Xeon).", "r²SCAN single point, with a search for lower electronic states, in the DFT code, 11 runs (176 atoms): 37 to 48 s each on one H100.", "PBEsol stresses of the perfect crystal, for its lattice, in the DFT code (6 atoms): 51 s on 16 vCPUs (AMD EPYC).", "PBEsol single point, with a search for lower electronic states, in the DFT code, 3 runs (176 atoms): 22 to 23 s each on one H100.", "RPBE stresses of the perfect crystal, for its lattice, in the DFT code (6 atoms): 49 s on 16 vCPUs (AMD EPYC).", "RPBE single point, with a search for lower electronic states, in the DFT code, 3 runs (176 atoms): 24 to 32 s each on one H100.", "r²SCAN single point, with a search for lower electronic states, in the DFT code (175 atoms): 35 s on one H200.", "PBEsol single point, with a search for lower electronic states, in the DFT code (175 atoms): 23 s on one H200.", "RPBE single point, with a search for lower electronic states, in the DFT code (175 atoms): 29 s on one H200.", "r²SCAN relaxations of forms, paths and saddles in the DFT code, 2 runs (97 atoms): 289 to 423 s each on 8 vCPUs (AMD EPYC 9755).", "r²SCAN single point, with a search for lower electronic states, in the DFT code, 3 runs (96 to 97 atoms): 418 to 668 s each on 8 vCPUs (AMD EPYC, AMD EPYC 9755).", "PBEsol single point, with a search for lower electronic states, in the DFT code, 3 runs (96 to 97 atoms): 196 to 347 s each on 8 vCPUs (AMD EPYC 9755, Intel Xeon).", "RPBE single point, with a search for lower electronic states, in the DFT code, 3 runs (96 to 97 atoms): 263 to 378 s each on 8 vCPUs (AMD EPYC 9755, Intel Xeon, Intel Xeon 6975P-C)."]}